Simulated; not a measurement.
{"material": "Fm-3m CeO₂(110) on P-4m2 Ga₂AsP(100) [zincblende (110)]", "family": "junctions of semiconductors and insulators", "design": {"substrate": "Ga2AsP", "film": "CeO2", "fit": 1}, "method": "One abrupt interface between two stoichiometric slabs in vacuum, at 0 K, with the film strained to the substrate. Indices are on the axes of each space group's standard setting. Each crystal was relaxed beforehand in r²SCAN+rVV10 in VASP. The learned potential PET-MAD ranked its faces and endings, and with D3 chose the arrangement, and but for magnetic metals and some other magnets set the film's thinning and inner displacements and each slab's far face, which DFT holds as they are. r²SCAN+rVV10 in our DFT code (PAW, 480 eV, dipole correction) relaxed up to 6 Å on each side of the interface, and the same atoms of each slab alone, for up to three pairs of endings. The values are those of the pair with the highest work of separation less the cost of its two cuts, which is the potential's less what the bare slabs gain in DFT. Band edges are those of the unstrained bulk crystals in HSE06, plus any spin–orbit shift from r²SCAN in VASP, lined up by the atoms' potentials in each slab's middle, and followed to the interface along any field there.", "check_against_measurements": {"summary": "The valence offsets were compared with published measurements on 103 pairs, whatever face was measured, and the conduction offsets on 40, many of them derived from measured gaps. They were 0.91 and 0.93 eV off (root mean square). Half of the valence offsets were within 0.38 eV, but 19 missed by over 1 eV, and the worst by 3.9 eV. Sorted afterwards, those with a face that is said to be made neutral by a partly filled plane, or with a warning of a field, did no better than predicting no change, and those with a gap of over 6 eV were about 1.2 eV off. The work and the dipole are unchecked. About a fifth of the library was added after this comparison: most of its magnets, ordered alloys and semimetals, every crystal of over 24 atoms, and those with Pr, Nd or a noble gas.", "properties": {"valence offset": {"bar": "missed, with a mean error in a change of 0.92 eV, against a bar of 0.35 and 1.76 for predicting no change", "least_change_taken_as_resolved": "0.95 eV"}, "conduction offset": {"bar": "missed, with a mean error in a change of 0.70 eV, against a bar of 0.35 and 1.42 for predicting no change", "least_change_taken_as_resolved": "0.95 eV"}}}, "warnings": ["Under this face, Ga₂AsP's ordered cell has planes with unlike shares of As and P, where a random alloy's are alike. So its bare levels and the values belong to this ordering and ending, and needn't be the alloy's.", "Ga₂AsP is a small ordered cell, which stands for a crystal whose mixed atoms are usually disordered. Its gap and band edges may differ from a random one's by a few tenths of an eV.", "Nothing tests how far the two crystals would react in time, or whether this interface could be grown. Other faces, endings or oxygen contents can give very different values."], "substrate": {"formula": "Ga2AsP", "space_group": "P-4m2", "lattice_lengths_A": [3.912, 3.912, 5.561], "face": "(100)", "cells_in_the_ending": 1, "outer_planes_before_relaxing": "GaP, GaAs at 2.0 Å", "on_the_relaxed_bare_face": "each element's outermost atom lies at a depth of 0.0 Å for P, 0.5 Å for Ga and 2.1 Å for As", "hse06_gap_eV": 1.76, "r2scan_rvv10_gap_without_spin_orbit_coupling_eV": 1.45, "spin_orbit_coupling_included": true, "bare_ionisation_energy_eV": 5.4, "bare_electron_affinity_eV": 3.64}, "film": {"formula": "CeO2", "space_group": "Fm-3m", "lattice_lengths_A": [5.422, 5.422, 5.422], "face": "(110)", "cells_in_the_ending": 1, "outer_planes_before_relaxing": "CeO₂, CeO₂ at 1.9 Å", "on_the_relaxed_bare_face": "each element's outermost atom lies at a depth of 0.0 Å for O and 0.1 Å for Ce", "note": "The lattice lengths are the unstrained crystal's, and the bare levels the strained film's.", "hse06_gap_eV": 3.48, "r2scan_rvv10_gap_without_spin_orbit_coupling_eV": 2.23, "spin_orbit_coupling_included": true, "bare_ionisation_energy_eV": 6.18, "bare_electron_affinity_eV": 2.7}, "fit": "1 cell of CeO₂(110) on 1 of Ga₂AsP(100), with [1-10] along [010], in 21.8 Å² and 54 atoms; the film is strained by +2.6% and +2.0% in the plane and −1.8% along its normal", "values": {"valence_offset_eV": -2.62, "conduction_offset_eV": -0.9, "work_of_separation_J_per_m2": 1.56, "shortest_distance_across_A": 1.9, "interface_dipole_eV": -1.84, "alignment": "staggered (type II), with the lower conduction edge in CeO₂ and the higher valence edge in Ga₂AsP"}, "standard_errors": {}, "definitions": {"valence_offset_eV": "The film's valence edge less the substrate's.", "conduction_offset_eV": "The film's conduction edge less the substrate's.", "work_of_separation_J_per_m2": "The energy to part the interface into two relaxed slabs, with the film still strained.", "shortest_distance_across_A": "The shortest distance between an atom of the substrate and one of the film.", "interface_dipole_eV": "How far joining raises the film's levels against the substrate's, from where a common vacuum level puts them."}, "search": ["the learned potential PET-MAD, with D3's dispersion, relaxed 32 placings of 2 pairs of endings, and has a work of separation of 1.70 J/m² for this one", "Ga₂AsP ends, before relaxing and in one cell of its face, in GaP, GaAs at 2.0 Å", "CeO₂ ends, before relaxing and in one cell of its face, in CeO₂, CeO₂ at 1.9 Å", "Ga₂AsP's indices are on its ordered cell's axes, and its (100) is the (110) face of its parent zincblende"], "other_endings": ["in the same DFT with Ga₂AsP ending in GaAs, GaP at 2.0 Å, which ranks 0.26 J/m² behind: valence offset −2.63 eV, conduction offset −0.91 eV, dipole −1.83 eV and work of separation 1.30 J/m², with a bare ionisation energy of 5.38 eV for Ga₂AsP and O–Ga nearest across (its joined cell's furthest atom, of O, moved 0.44 Å)"], "bonding": "shortest distance across 1.90 Å (O–Ga, the film's atom first); contacts within 1.17 times their covalent radii and 0.7 Å of both atoms' shortest: O–Ga 4.6 per nm² at 1.90 Å, Ce–P 4.6 per nm² at 2.95 Å", "structure": {"cell_A": [[3.912, 0.0, 0.0], [0.0, 5.561, 0.0], [0.0, 0.0, 53.76]], "symbols": "Ga As Ga P Ga As Ga P Ga As Ga P Ga As Ga P Ga As Ga P Ga As Ga P Ce O O Ce O O Ce O O Ce O O Ce O O Ce O O Ce O O Ce O O Ce O O Ce O O", "substrate_atoms": 24, "positions_from_the_learned_potential_A": [[1.96, 4.55, 7.29], [0.0, 0.17, 6.55], [0.01, 1.43, 8.68], [1.96, 2.78, 8.82], [1.96, 4.15, 10.77], [0.0, 0.04, 10.72], [0.0, 1.44, 12.7], [1.96, 2.78, 12.7], [1.96, 4.12, 14.66], [0.0, 0.0, 14.66], [0.0, 1.44, 16.61], [1.96, 2.78, 16.61], [1.96, 4.12, 18.57], [0.0, 0.0, 18.57], [0.0, 1.44, 20.53], [1.96, 2.78, 20.53], [1.96, 4.12, 22.48], [0.0, 0.0, 22.48], [3.91, 1.41, 24.49], [1.95, 2.77, 24.39], [1.95, 4.12, 26.33], [3.91, 0.0, 26.47], [3.9, 1.6, 28.39], [1.95, 2.84, 28.25], [0.0, 2.14, 47.07], [1.96, 0.83, 47.21], [1.95, 3.42, 47.2], [1.95, 4.92, 45.52], [3.91, 3.53, 45.39], [3.91, 0.76, 45.38], [3.91, 2.15, 43.45], [1.95, 0.76, 43.5], [1.95, 3.52, 43.51], [1.95, 4.93, 41.64], [3.91, 3.54, 41.64], [3.91, 0.75, 41.64], [3.91, 2.15, 39.76], [1.95, 0.76, 39.76], [1.95, 3.53, 39.76], [1.95, 4.93, 37.87], [3.91, 3.54, 37.87], [3.91, 0.75, 37.88], [3.91, 2.15, 35.99], [1.95, 0.76, 35.99], [1.95, 3.53, 35.99], [1.95, 4.92, 34.16], [3.91, 3.55, 34.12], [3.91, 0.77, 34.09], [3.91, 2.17, 32.21], [1.95, 0.68, 32.15], [1.95, 3.45, 32.3], [1.95, 4.83, 30.47], [3.91, 3.68, 30.6], [3.91, 0.71, 30.04]], "relaxed_positions_A": [[1.96, 4.55, 7.29], [0.0, 0.17, 6.55], [0.01, 1.43, 8.68], [1.96, 2.78, 8.82], [1.96, 4.15, 10.77], [0.0, 0.04, 10.72], [0.0, 1.44, 12.7], [1.96, 2.78, 12.7], [1.96, 4.12, 14.66], [0.0, 0.0, 14.66], [0.0, 1.44, 16.61], [1.96, 2.78, 16.61], [1.96, 4.12, 18.57], [0.0, 0.0, 18.57], [0.0, 1.44, 20.53], [1.96, 2.78, 20.53], [1.96, 4.12, 22.48], [0.0, 0.0, 22.48], [3.91, 1.42, 24.48], [1.95, 2.77, 24.4], [1.95, 4.13, 26.33], [3.91, 0.01, 26.47], [3.91, 1.59, 28.4], [1.95, 2.85, 28.27], [0.0, 2.1, 47.07], [1.96, 0.8, 47.2], [1.95, 3.39, 47.2], [1.95, 4.89, 45.52], [3.91, 3.5, 45.38], [3.91, 0.72, 45.38], [3.91, 2.11, 43.45], [1.95, 0.73, 43.5], [1.95, 3.49, 43.51], [1.95, 4.89, 41.64], [3.91, 3.51, 41.64], [3.91, 0.72, 41.64], [3.91, 2.11, 39.76], [1.95, 0.72, 39.75], [1.95, 3.5, 39.76], [1.95, 4.89, 37.87], [3.91, 3.51, 37.87], [3.91, 0.72, 37.87], [3.91, 2.11, 35.99], [1.95, 0.72, 35.99], [1.95, 3.5, 35.99], [1.95, 4.88, 34.14], [3.91, 3.53, 34.13], [3.91, 0.74, 34.09], [3.91, 2.13, 32.2], [1.95, 0.66, 32.16], [1.95, 3.42, 32.3], [1.95, 4.81, 30.46], [3.91, 3.67, 30.61], [3.91, 0.72, 30.08]], "largest_force_eV_per_A": 0.016}, "run_times": ["structure search with the learned potential PET-MAD and D3 (54 atoms): 113 s on 16 vCPUs (AMD EPYC).", "r²SCAN+rVV10 potentials and edges of a bulk crystal in our DFT code (4 atoms): 7 s on 16 vCPUs (Intel Xeon).", "HSE06 band edges of a bulk crystal in our DFT code (4 atoms): 6 s on 16 vCPUs (AMD EPYC).", "r²SCAN+rVV10 potentials and edges of a bulk crystal in our DFT code (3 atoms): 14 s on 16 vCPUs (AMD EPYC).", "HSE06 band edges of a bulk crystal in our DFT code (3 atoms): 74 s on 16 vCPUs (AMD EPYC).", "r²SCAN+rVV10 relaxation of a slab in our DFT code, 3 runs (30 to 54 atoms): 251 to 742 s each on 16 vCPUs (AMD EPYC).", "r²SCAN+rVV10 single point of a slab in our DFT code, 3 runs (30 to 54 atoms): 82 to 249 s each on 16 vCPUs (AMD EPYC).", "r²SCAN+rVV10 relaxation of a slab in our DFT code, 2 runs (24 atoms): 23 s each on 16 vCPUs (AMD EPYC).", "r²SCAN+rVV10 single point of a slab in our DFT code, 2 runs (24 atoms): 18 to 22 s each on 16 vCPUs (AMD EPYC)."]}